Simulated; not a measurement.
{"material": "Pm-3m YZn(110) on Pnma BaCu₂S₂(001)", "family": "metals on semiconductors and insulators", "design": {"substrate": "BaCu2S2", "film": "YZn", "fit": 1}, "method": "One abrupt interface between two stoichiometric slabs in vacuum, at 0 K, with the film strained to the substrate. Indices are on the axes of each space group's standard setting. Each crystal was relaxed beforehand in r²SCAN+rVV10 in VASP. The learned potential PET-MAD ranked its faces and endings, and with D3 chose the arrangement, and but for magnetic metals and some other magnets set the film's thinning and inner displacements and each slab's far face, which DFT holds as they are. r²SCAN+rVV10 in our DFT code (PAW, 480 eV, dipole correction) relaxed up to 6 Å on each side of the interface, and the same atoms of each slab alone, for up to three pairs of endings. The values are those of the pair with the highest work of separation less the cost of its two cuts, which is the potential's less what the bare slabs gain in DFT. Band edges are those of the unstrained bulk crystals in HSE06, plus any spin–orbit shift from r²SCAN in VASP, lined up by the atoms' potentials in each slab's middle, and followed to the interface along any field there.", "check_against_measurements": {"summary": "The barriers were compared with published measurements on 249 pairs, whatever face was measured and with a pair's two barriers related by its measured gap, and were 0.45 eV off for electrons and 0.53 for holes (root mean square), with the largest misses on wide gaps. Their differences between two substrates under one metal beat predicting none, though for electrons only narrowly without the gaps of over 5 eV, but those between two metals on one substrate didn't: they were 0.44 eV off against 0.38, though 70% of those measured at 0.2 eV or more had the right sign. The works were compared with those of 62 pairs, mostly from liquid drops on ceramics or glass and then raised by 28% (the median by which the solid metals' calculated surface energies exceed their liquids' measured surface tensions), and were 0.76 J/m² too high on average, most of all on nitrides, SiC and diamond, and their differences were worse than predicting none (1.04 against 0.54 J/m²). The dipole is unchecked. Where two metals' barriers were calculated to differ by 0.65 eV or more, the measured difference was typically a third of that, so a ranking of metals is the calculation's, and may not hold in real contacts. The 25 electron barriers that were calculated at 0.6 eV or less, with 1.5 eV or more for holes, were 0.5 eV too low on average. About a fifth of the library was added after this comparison: most of its magnets, ordered alloys and semimetals, every crystal of over 24 atoms, and those with Pr, Nd or a noble gas. Eleven electron barriers with those metals, seven of them Cr's, were then 0.77 eV off, or 0.43 without Cr on BN, which was 2.2 eV too low. Three more were stopped unfinished.", "properties": {"electron barrier": {"bar": "missed, with an error in a change of substrate of 0.63 eV, against a bar of 0.40 and 1.31 for predicting no change", "least_change_taken_as_resolved": "0.65 eV"}, "hole barrier": {"bar": "missed, with an error in a change of substrate of 0.80 eV, against a bar of 0.40 and 1.71 for predicting no change", "least_change_taken_as_resolved": "0.8 eV"}}, "failed": {"a barrier's change between two metals on one substrate": "an error of 0.44 eV, against a bar of 0.40 and 0.38 for predicting no change", "work of separation": "an error in a change of 1.04 J/m², against a bar of 0.45 and 0.54 for predicting no change"}}, "known_limit": "Against measurements of liquid metals on crystals with a gap, this method's works of separation did worse than predicting no change. They are those of ideal, clean faces, and can be many times the measured ones, above all on diamond, SiC and nitrides.", "warnings": ["Nothing tests how far the two crystals would react in time, or whether this interface could be grown. Other faces, endings or oxygen contents can give very different values."], "caution": "Some of these results are doubtful; see the notes after them.", "substrate": {"formula": "BaCu2S2", "space_group": "Pnma", "lattice_lengths_A": [9.189, 4.003, 10.32], "face": "(001)", "cells_in_the_ending": 1, "outer_planes_before_relaxing": "Cu, CuS at 0.7 Å, CuS at 1.6 Å, Cu at 2.3 Å", "on_the_relaxed_bare_face": "each element's outermost atom lies at a depth of 0.0 Å for Cu, 0.0 Å for S and 2.8 Å for Ba", "hse06_gap_eV": 2.03, "r2scan_rvv10_gap_without_spin_orbit_coupling_eV": 1.29, "spin_orbit_coupling_included": true, "bare_ionisation_energy_eV": 5.56, "bare_electron_affinity_eV": 3.53}, "film": {"formula": "YZn", "space_group": "Pm-3m", "lattice_lengths_A": [3.553, 3.553, 3.553], "face": "(110)", "cells_in_the_ending": 1, "outer_planes_before_relaxing": "YZn, YZn at 2.5 Å", "on_the_relaxed_bare_face": "each element's outermost atom lies at a depth of 0.0 Å for Y and 0.1 Å for Zn", "note": "The lattice lengths are the unstrained crystal's, and the bare levels the strained film's.", "bare_work_function_eV": 3.68}, "fit": "6 cells of YZn(110) on 3 of BaCu₂S₂(001), with [1-10] along [1-10], in 110.3 Å² and 210 atoms; the film is strained by +3.6% and −0.5% in the plane and −1.3% along its normal", "values": {"electron_barrier_eV": 0.92, "hole_barrier_eV": 1.11, "work_of_separation_J_per_m2": 2.71, "shortest_distance_across_A": 2.37, "interface_dipole_eV": -0.76}, "standard_errors": {}, "definitions": {"electron_barrier_eV": "The substrate's conduction edge less the Fermi level.", "hole_barrier_eV": "The Fermi level less the substrate's valence edge.", "work_of_separation_J_per_m2": "The energy to part the interface into two relaxed slabs, with the film still strained.", "shortest_distance_across_A": "The shortest distance between an atom of the substrate and one of the film.", "interface_dipole_eV": "How far joining raises the film's levels against the substrate's, from where a common vacuum level puts them."}, "search": ["the learned potential PET-MAD, with D3's dispersion, relaxed 30 placings of 3 pairs of endings, and has a work of separation of 2.66 J/m² for this one", "BaCu₂S₂ ends, before relaxing and in one cell of its face, in Cu, CuS at 0.7 Å, CuS at 1.6 Å, Cu at 2.3 Å", "YZn ends, before relaxing and in one cell of its face, in YZn, YZn at 2.5 Å"], "other_endings": ["in the same DFT with BaCu₂S₂ ending in BaS, Cu at 0.7 Å, CuS at 1.4 Å, CuS at 2.3 Å, which ranks 1.10 J/m² behind: electron barrier 1.35 eV, hole barrier 0.68 eV, dipole +1.03 eV and work of separation 1.53 J/m², with a bare ionisation energy of 3.34 eV for BaCu₂S₂ and Zn–Cu nearest across (its joined cell's furthest atom, of Cu, moved 2.84 Å; less sure, for charge in r²SCAN's own bands, a rearranged joined cell, a rearranged bare slab and the start of a reaction or of mixing)"], "bonding": "shortest distance across 2.37 Å (Zn–Cu, the film's atom first); contacts within 1.17 times their covalent radii and 0.7 Å of both atoms' shortest: Zn–Cu 12.7 per nm² at 2.37–2.91 Å, Zn–S 0.9 per nm² at 2.43 Å, Y–S 8.2 per nm² at 2.65–3.06 Å, Y–Cu 16.3 per nm² at 2.67–3.38 Å", "structure": {"cell_A": [[4.003, 9.189, 0.0], [-12.009, 0.0, 0.0], [0.0, 0.0, 50.4]], "symbols": "S Ba Ba S Cu Cu S S Cu Cu S Ba Ba S Cu Cu S S Cu Cu S Ba Ba S Cu Cu S S Cu Cu S Ba Ba S Cu Cu S S Cu Cu S Ba Ba S Cu Cu S S Cu Cu S Ba Ba S Cu Cu S S Cu Cu S Ba Ba S Cu Cu S S Cu Cu S Ba Ba S Cu Cu S S Cu Cu S Ba Ba S Cu Cu S S Cu Cu S Ba Ba S Cu Cu S S Cu Cu S Ba Ba S Cu Cu S S Cu Cu S Ba Ba S Cu Cu S S Cu Cu S Ba Ba S Cu Cu S S Cu Cu S Ba Ba S Cu Cu S S Cu Cu S Ba Ba S Cu Cu S S Cu Cu Y Zn Y Zn Y Zn Y Zn Y Zn Y Zn Y Zn Y Zn Y Zn Y Zn Y Zn Y Zn Y Zn Y Zn Y Zn Y Zn Y Zn Y Zn Y Zn Y Zn Y Zn Y Zn Y Zn Y Zn Y Zn Y Zn Y Zn Y Zn Y Zn Y Zn", "substrate_atoms": 150, "positions_from_the_learned_potential_A": [[-5.01, 9.13, 7.13], [-7.01, 2.21, 7.25], [-7.01, 7.1, 8.48], [-5.0, 4.5, 8.62], [-5.0, 0.51, 9.34], [-7.0, 3.9, 9.95], [-7.0, 1.52, 10.08], [-5.0, 7.75, 10.81], [-5.0, 5.36, 10.84], [-7.0, 8.62, 11.61], [-7.0, 4.8, 12.15], [-5.0, 2.25, 12.27], [-5.0, 6.8, 13.75], [-7.01, 0.18, 13.84], [-7.01, 4.08, 14.41], [-5.0, 0.75, 15.12], [-5.0, 3.15, 15.15], [-7.01, 6.04, 15.99], [-7.01, 8.44, 16.02], [-5.0, 5.11, 16.74], [-5.0, 9.01, 17.3], [-7.01, 2.39, 17.4], [-7.01, 6.98, 18.91], [-5.0, 4.42, 19.0], [-5.0, 0.51, 19.57], [-7.01, 3.84, 20.28], [-7.01, 1.44, 20.31], [-5.0, 7.74, 21.15], [-5.0, 5.35, 21.18], [-7.01, 8.68, 21.9], [-7.01, 4.77, 22.46], [-5.0, 2.21, 22.56], [-5.0, 6.8, 24.07], [-7.01, 0.18, 24.16], [-7.01, 4.08, 24.73], [-5.0, 0.75, 25.44], [-5.0, 3.15, 25.47], [-7.01, 6.04, 26.31], [-7.01, 8.44, 26.34], [-5.01, 5.15, 27.03], [-5.04, 9.03, 27.67], [-6.98, 2.43, 27.82], [-7.1, 6.85, 29.16], [-4.89, 4.39, 29.19], [-5.0, 0.56, 30.09], [-7.67, 3.58, 31.08], [-7.22, 1.25, 30.87], [-5.18, 7.11, 31.47], [-5.55, 4.73, 31.32], [-6.79, 8.69, 32.22], [-1.0, 9.13, 7.13], [-3.01, 2.21, 7.25], [-3.0, 7.1, 8.48], [-1.0, 4.5, 8.62], [-1.0, 0.51, 9.34], [-3.0, 3.9, 9.95], [-3.0, 1.52, 10.08], [-1.0, 7.75, 10.81], [-1.0, 5.36, 10.84], [-3.0, 8.62, 11.61], [-3.0, 4.8, 12.15], [-1.0, 2.25, 12.27], [-1.0, 6.8, 13.75], [-3.0, 0.18, 13.84], [-3.0, 4.08, 14.41], [-1.0, 0.75, 15.12], [-1.0, 3.15, 15.15], [-3.0, 6.04, 15.99], [-3.0, 8.44, 16.02], [-1.0, 5.11, 16.74], [-1.0, 9.01, 17.3], [-3.0, 2.39, 17.4], [-3.0, 6.98, 18.91], [-1.0, 4.42, 19.0], [-1.0, 0.51, 19.57], [-3.0, 3.84, 20.28], [-3.0, 1.44, 20.31], [-1.0, 7.74, 21.15], [-1.0, 5.35, 21.18], [-3.0, 8.68, 21.9], [-3.0, 4.77, 22.46], [-1.0, 2.21, 22.56], [-1.0, 6.8, 24.07], [-3.0, 0.18, 24.16], [-3.0, 4.08, 24.73], [-1.0, 0.75, 25.44], [-1.0, 3.15, 25.47], [-3.0, 6.04, 26.31], [-3.0, 8.44, 26.34], [-1.0, 5.14, 27.06], [-1.01, 9.08, 27.72], [-3.01, 2.46, 27.65], [-3.0, 7.02, 29.2], [-0.95, 4.43, 29.3], [-1.12, 0.68, 29.8], [-3.05, 4.16, 30.83], [-2.99, 1.74, 30.57], [-0.81, 7.71, 31.44], [-0.9, 5.26, 31.55], [-3.05, 6.39, 32.36], [3.0, 9.13, 7.13], [-11.01, 2.21, 7.25], [1.0, 7.1, 8.48], [-9.0, 4.5, 8.62], [-9.0, 0.51, 9.34], [1.0, 3.9, 9.95], [-11.01, 1.52, 10.08], [3.0, 7.75, 10.81], [-9.01, 5.36, 10.84], [1.0, 8.62, 11.61], [1.0, 4.8, 12.15], [-9.01, 2.25, 12.27], [-9.01, 6.8, 13.75], [-11.01, 0.18, 13.84], [1.0, 4.08, 14.41], [-9.01, 0.75, 15.12], [-9.01, 3.15, 15.15], [1.0, 6.04, 15.99], [1.0, 8.44, 16.02], [-9.01, 5.11, 16.74], [3.0, 9.01, 17.3], [1.0, 2.39, 17.4], [1.0, 6.98, 18.91], [-9.01, 4.42, 19.0], [-9.01, 0.51, 19.57], [1.0, 3.84, 20.28], [-11.01, 1.44, 20.31], [3.0, 7.74, 21.15], [-9.01, 5.35, 21.18], [1.0, 8.68, 21.9], [1.0, 4.77, 22.46], [-9.01, 2.21, 22.56], [-9.01, 6.8, 24.07], [-11.01, 0.18, 24.16], [1.0, 4.08, 24.73], [-9.01, 0.75, 25.44], [-9.01, 3.15, 25.47], [1.0, 6.04, 26.31], [1.0, 8.44, 26.34], [-9.01, 5.04, 27.02], [2.98, 9.02, 27.65], [0.98, 2.4, 27.68], [1.04, 6.9, 29.17], [-9.1, 4.3, 29.32], [-9.1, 0.53, 29.86], [0.94, 3.77, 30.76], [-11.11, 1.29, 30.68], [2.99, 7.37, 31.57], [-9.4, 5.01, 31.91], [-2.52, 0.13, 32.04], [-7.57, 6.05, 43.27], [3.77, 9.11, 43.19], [-6.57, 8.35, 40.81], [2.77, 6.82, 40.87], [-7.57, 6.05, 38.35], [3.77, 9.12, 38.35], [-6.59, 8.56, 35.83], [2.92, 6.9, 35.81], [-7.25, 6.11, 33.31], [3.43, 8.96, 33.79], [-9.57, 1.46, 43.27], [1.77, 4.52, 43.19], [-8.57, 3.75, 40.81], [0.77, 2.23, 40.87], [-9.57, 1.46, 38.35], [1.77, 4.52, 38.35], [-8.68, 3.79, 35.75], [0.59, 2.34, 35.4], [-9.41, 1.85, 32.82], [1.02, 4.24, 33.53], [1.1, 7.58, 43.27], [-3.57, 1.46, 43.19], [-1.9, 0.69, 40.81], [-0.56, 8.35, 40.87], [1.1, 7.58, 38.35], [-3.57, 1.46, 38.35], [-1.97, 0.7, 36.0], [-0.61, 8.43, 35.8], [0.98, 7.14, 33.51], [-3.64, 1.3, 33.85], [-0.9, 2.99, 43.27], [-1.57, 6.05, 43.19], [0.1, 5.29, 40.81], [-2.56, 3.76, 40.87], [-0.9, 2.99, 38.35], [-1.57, 6.05, 38.35], [0.13, 5.27, 36.14], [-2.36, 3.64, 35.8], [-1.08, 2.51, 32.53], [-1.47, 5.37, 33.88], [-2.24, 9.12, 43.27], [-6.91, 2.99, 43.19], [-5.23, 2.22, 40.81], [-7.9, 0.7, 40.87], [-2.23, 9.12, 38.35], [-6.9, 2.99, 38.35], [-5.38, 2.27, 35.93], [-7.95, 0.72, 35.61], [-6.17, 0.04, 33.14], [-6.76, 3.24, 33.35], [-4.24, 4.52, 43.27], [-4.9, 7.58, 43.19], [-3.23, 6.82, 40.81], [-5.9, 5.29, 40.87], [-4.23, 4.52, 38.35], [-4.9, 7.58, 38.35], [-3.18, 6.83, 35.87], [-5.93, 5.42, 35.89], [-4.14, 4.28, 33.65], [-4.76, 7.82, 33.75]], "relaxed_positions_A": [[-5.01, 9.13, 7.13], [-7.01, 2.21, 7.25], [-7.01, 7.1, 8.48], [-5.0, 4.5, 8.62], [-5.0, 0.51, 9.34], [-7.0, 3.9, 9.95], [-7.0, 1.52, 10.08], [-5.0, 7.75, 10.81], [-5.0, 5.36, 10.84], [-7.0, 8.62, 11.61], [-7.0, 4.8, 12.15], [-5.0, 2.25, 12.27], [-5.0, 6.8, 13.75], [-7.01, 0.18, 13.84], [-7.01, 4.08, 14.41], [-5.0, 0.75, 15.12], [-5.0, 3.15, 15.15], [-7.01, 6.04, 15.99], [-7.01, 8.44, 16.02], [-5.0, 5.11, 16.74], [-5.0, 9.01, 17.3], [-7.01, 2.39, 17.4], [-7.01, 6.98, 18.91], [-5.0, 4.42, 19.0], [-5.0, 0.51, 19.57], [-7.01, 3.84, 20.28], [-7.01, 1.44, 20.31], [-5.0, 7.74, 21.15], [-5.0, 5.35, 21.18], [-7.01, 8.68, 21.9], [-7.01, 4.77, 22.46], [-5.0, 2.21, 22.56], [-5.0, 6.8, 24.07], [-7.01, 0.18, 24.16], [-7.01, 4.08, 24.73], [-5.0, 0.75, 25.44], [-5.0, 3.15, 25.47], [-7.01, 6.04, 26.31], [-7.01, 8.44, 26.34], [-5.01, 5.09, 26.97], [-5.04, 9.0, 27.66], [-6.95, 2.37, 27.93], [-7.09, 6.79, 29.17], [-4.87, 4.4, 29.15], [-4.72, 2.32, 32.06], [-7.84, 3.52, 31.26], [-7.47, 1.18, 31.14], [-5.26, 6.79, 31.59], [-5.59, 4.49, 31.3], [-6.82, 8.48, 32.19], [-1.0, 9.13, 7.13], [-3.01, 2.21, 7.25], [-3.0, 7.1, 8.48], [-1.0, 4.5, 8.62], [-1.0, 0.51, 9.34], [-3.0, 3.9, 9.95], [-3.0, 1.52, 10.08], [-1.0, 7.75, 10.81], [-1.0, 5.36, 10.84], [-3.0, 8.62, 11.61], [-3.0, 4.8, 12.15], [-1.0, 2.25, 12.27], [-1.0, 6.8, 13.75], [-3.0, 0.18, 13.84], [-3.0, 4.08, 14.41], [-1.0, 0.75, 15.12], [-1.0, 3.15, 15.15], [-3.0, 6.04, 15.99], [-3.0, 8.44, 16.02], [-1.0, 5.11, 16.74], [-1.0, 9.01, 17.3], [-3.0, 2.39, 17.4], [-3.0, 6.98, 18.91], [-1.0, 4.42, 19.0], [-1.0, 0.51, 19.57], [-3.0, 3.84, 20.28], [-3.0, 1.44, 20.31], [-1.0, 7.74, 21.15], [-1.0, 5.35, 21.18], [-3.0, 8.68, 21.9], [-3.0, 4.77, 22.46], [-1.0, 2.21, 22.56], [-1.0, 6.8, 24.07], [-3.0, 0.18, 24.16], [-3.0, 4.08, 24.73], [-1.0, 0.75, 25.44], [-1.0, 3.15, 25.47], [-3.0, 6.04, 26.31], [-3.0, 8.44, 26.34], [-1.01, 5.11, 27.08], [-1.02, 9.03, 27.57], [-3.01, 2.41, 27.74], [-3.02, 7.02, 29.22], [-0.96, 4.44, 29.34], [-1.09, 0.61, 29.79], [-2.96, 4.12, 30.99], [-2.85, 1.75, 30.75], [-0.93, 7.62, 31.53], [-0.77, 5.28, 31.66], [-3.01, 6.38, 32.31], [3.0, 9.13, 7.13], [-11.01, 2.21, 7.25], [1.0, 7.1, 8.48], [-9.0, 4.5, 8.62], [-9.0, 0.51, 9.34], [1.0, 3.9, 9.95], [-11.01, 1.52, 10.08], [3.0, 7.75, 10.81], [-9.01, 5.36, 10.84], [1.0, 8.62, 11.61], [1.0, 4.8, 12.15], [-9.01, 2.25, 12.27], [-9.01, 6.8, 13.75], [-11.01, 0.18, 13.84], [1.0, 4.08, 14.41], [-9.01, 0.75, 15.12], [-9.01, 3.15, 15.15], [1.0, 6.04, 15.99], [1.0, 8.44, 16.02], [-9.01, 5.11, 16.74], [3.0, 9.01, 17.3], [1.0, 2.39, 17.4], [1.0, 6.98, 18.91], [-9.01, 4.42, 19.0], [-9.01, 0.51, 19.57], [1.0, 3.84, 20.28], [-11.01, 1.44, 20.31], [3.0, 7.74, 21.15], [-9.01, 5.35, 21.18], [1.0, 8.68, 21.9], [1.0, 4.77, 22.46], [-9.01, 2.21, 22.56], [-9.01, 6.8, 24.07], [-11.01, 0.18, 24.16], [1.0, 4.08, 24.73], [-9.01, 0.75, 25.44], [-9.01, 3.15, 25.47], [1.0, 6.04, 26.31], [1.0, 8.44, 26.34], [-9.01, 5.03, 27.03], [2.98, 9.0, 27.64], [0.98, 2.43, 27.73], [0.93, 7.01, 29.17], [-9.08, 4.33, 29.31], [-9.15, 0.54, 29.82], [0.76, 3.47, 31.03], [-11.11, 1.18, 30.73], [2.96, 7.39, 31.53], [-9.62, 5.13, 31.53], [-2.01, 0.29, 32.2], [-7.6, 6.01, 43.41], [3.75, 9.07, 43.33], [-6.59, 8.31, 40.94], [2.75, 6.78, 41.0], [-7.59, 6.01, 38.48], [3.75, 9.07, 38.48], [-6.56, 8.4, 36.0], [2.87, 6.88, 35.89], [-7.48, 5.99, 33.35], [3.7, 9.14, 33.96], [-9.6, 1.42, 43.41], [1.74, 4.48, 43.33], [-8.59, 3.71, 40.94], [0.75, 2.18, 41.0], [-9.59, 1.42, 38.48], [1.75, 4.48, 38.48], [-8.61, 3.72, 35.87], [0.65, 2.2, 35.52], [-9.56, 1.63, 32.99], [1.25, 4.34, 33.53], [1.08, 7.54, 43.41], [-3.59, 1.41, 43.33], [-1.92, 0.65, 40.94], [-0.58, 8.31, 41.0], [1.08, 7.54, 38.48], [-3.59, 1.42, 38.48], [-1.95, 0.65, 36.1], [-0.59, 8.33, 35.83], [1.02, 7.27, 33.49], [-3.64, 1.18, 33.92], [-0.92, 2.95, 43.41], [-1.59, 6.01, 43.33], [0.08, 5.24, 40.94], [-2.59, 3.72, 41.0], [-0.92, 2.95, 38.48], [-1.59, 6.01, 38.48], [0.17, 5.22, 36.17], [-2.44, 3.68, 35.91], [-1.24, 2.82, 33.12], [-1.5, 5.69, 34.01], [-2.26, 9.07, 43.41], [-6.93, 2.95, 43.33], [-5.26, 2.18, 40.94], [-7.92, 0.65, 41.0], [-2.26, 9.07, 38.48], [-6.93, 2.95, 38.48], [-5.35, 2.19, 36.01], [-7.97, 0.69, 35.73], [-6.27, -0.1, 33.28], [-6.74, 3.08, 33.41], [-4.26, 4.48, 43.41], [-4.93, 7.54, 43.33], [-3.25, 6.77, 40.94], [-5.92, 5.25, 41.0], [-4.26, 4.48, 38.48], [-4.92, 7.54, 38.48], [-3.2, 6.83, 36.06], [-6.0, 5.37, 35.99], [-4.27, 4.52, 33.76], [-4.85, 7.66, 33.82]], "largest_force_eV_per_A": 0.026}, "notes_on_the_results": {"warnings": ["Alone, the slab of BaCu₂S₂ has states deep in its gap, as a face that isn't fully reconstructed does. Its bare levels, the dipole and the work may therefore be far from a real surface's, and so may the line-up where the crystals hardly bond.", "The joined cell has rearranged, moving an atom of Cu in BaCu₂S₂ by 2.8 Å, and another search could end elsewhere.", "The crystals have begun to react or mix, and the values include that. These atoms have lost at least half of their shortest bonds to their own crystal, and are bonded to the other: 1 Cu of BaCu₂S₂ (from S to Zn) and 2 S of BaCu₂S₂ (from Cu to Y)."]}, "run_times": ["structure search with the learned potential PET-MAD and D3 (210 atoms): 722 s on 16 vCPUs (AMD EPYC).", "r²SCAN+rVV10 potentials and edges of a bulk crystal in our DFT code (20 atoms): 8 s on 16 vCPUs (AMD EPYC).", "HSE06 band edges of a bulk crystal in our DFT code (20 atoms): 9 s on 60 vCPUs (AMD EPYC).", "r²SCAN+rVV10 relaxation of a slab in our DFT code, 5 runs (60 to 210 atoms): 83 to 3,621 s each on 16 vCPUs (AMD EPYC).", "r²SCAN+rVV10 single point of a slab in our DFT code, 4 runs (150 to 210 atoms): 386 to 803 s each on 60 vCPUs (AMD EPYC, Intel Xeon).", "r²SCAN+rVV10 single point of a slab in our DFT code (60 atoms): 61 s on 16 vCPUs (AMD EPYC)."]}